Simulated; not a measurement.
{"material": "Fm-3m LaTe(100) on F-43m YNiBi(100)", "family": "metals on semiconductors and insulators", "design": {"substrate": "YNiBi", "film": "LaTe", "fit": 1}, "method": "One abrupt interface between two stoichiometric slabs in vacuum, at 0 K, with the film strained to the substrate. Indices are on the axes of each space group's standard setting. Each crystal was relaxed beforehand in r²SCAN+rVV10 in VASP. The learned potential PET-MAD ranked its faces and endings, and with D3 chose the arrangement, and but for magnetic metals and some other magnets set the film's thinning and inner displacements and each slab's far face, which DFT holds as they are. r²SCAN+rVV10 in our DFT code (PAW, 480 eV, dipole correction) relaxed up to 6 Å on each side of the interface, and the same atoms of each slab alone, for up to three pairs of endings. The values are those of the pair with the highest work of separation less the cost of its two cuts, which is the potential's less what the bare slabs gain in DFT. Band edges are those of the unstrained bulk crystals in HSE06, plus any spin–orbit shift from r²SCAN in VASP, lined up by the atoms' potentials in each slab's middle, and followed to the interface along any field there.", "check_against_measurements": {"summary": "The barriers were compared with published measurements on 249 pairs, whatever face was measured and with a pair's two barriers related by its measured gap, and were 0.45 eV off for electrons and 0.53 for holes (root mean square), with the largest misses on wide gaps. Their differences between two substrates under one metal beat predicting none, though for electrons only narrowly without the gaps of over 5 eV, but those between two metals on one substrate didn't: they were 0.44 eV off against 0.38, though 70% of those measured at 0.2 eV or more had the right sign. The works were compared with those of 62 pairs, mostly from liquid drops on ceramics or glass and then raised by 28% (the median by which the solid metals' calculated surface energies exceed their liquids' measured surface tensions), and were 0.76 J/m² too high on average, most of all on nitrides, SiC and diamond, and their differences were worse than predicting none (1.04 against 0.54 J/m²). The dipole is unchecked. Where two metals' barriers were calculated to differ by 0.65 eV or more, the measured difference was typically a third of that, so a ranking of metals is the calculation's, and may not hold in real contacts. The 25 electron barriers that were calculated at 0.6 eV or less, with 1.5 eV or more for holes, were 0.5 eV too low on average. About a fifth of the library was added after this comparison: most of its magnets, ordered alloys and semimetals, every crystal of over 24 atoms, and those with Pr, Nd or a noble gas. Eleven electron barriers with those metals, seven of them Cr's, were then 0.77 eV off, or 0.43 without Cr on BN, which was 2.2 eV too low. Three more were stopped unfinished.", "properties": {"electron barrier": {"bar": "missed, with an error in a change of substrate of 0.63 eV, against a bar of 0.40 and 1.31 for predicting no change", "least_change_taken_as_resolved": "0.65 eV"}, "hole barrier": {"bar": "missed, with an error in a change of substrate of 0.80 eV, against a bar of 0.40 and 1.71 for predicting no change", "least_change_taken_as_resolved": "0.8 eV"}}, "failed": {"a barrier's change between two metals on one substrate": "an error of 0.44 eV, against a bar of 0.40 and 0.38 for predicting no change", "work of separation": "an error in a change of 1.04 J/m², against a bar of 0.45 and 0.54 for predicting no change"}}, "known_limit": "Against measurements of liquid metals on crystals with a gap, this method's works of separation did worse than predicting no change. They are those of ideal, clean faces, and can be many times the measured ones, above all on diamond, SiC and nitrides. Our DFT code often warns that a k-mesh, which is shifted off Γ, lacks the crystal's symmetry. For 107 bulk crystals with that warning, the HSE06 gaps were within 0.1 eV of VASP's. Its effect on the slabs is untested.", "warnings": ["Spin–orbit coupling may close or invert YNiBi's gap, which these edges don't allow for, so they may be out by a few tenths of an eV.", "Nothing tests how far the two crystals would react in time, or whether this interface could be grown. Other faces, endings or oxygen contents can give very different values."], "caution": "Some of these results are doubtful; see the notes after them.", "substrate": {"formula": "YNiBi", "space_group": "F-43m", "lattice_lengths_A": [6.427, 6.427, 6.427], "face": "(100)", "cells_in_the_ending": 2, "outer_planes_before_relaxing": "Ni, Y₂Bi₂ at 1.6 Å", "on_the_relaxed_bare_face": "each element's outermost atom lies at a depth of 0.0 Å for Ni, 1.0 Å for Bi and 1.2 Å for Y", "hse06_gap_eV": 0.22, "r2scan_rvv10_gap_without_spin_orbit_coupling_eV": 0.3, "spin_orbit_coupling_included": true, "bare_ionisation_energy_eV": 3.66, "bare_electron_affinity_eV": 3.44}, "film": {"formula": "LaTe", "space_group": "Fm-3m", "lattice_lengths_A": [6.466, 6.466, 6.466], "face": "(100)", "cells_in_the_ending": 1, "outer_planes_before_relaxing": "LaTe, LaTe at 3.2 Å", "on_the_relaxed_bare_face": "each element's outermost atom lies at a depth of 0.0 Å for Te and 0.5 Å for La", "note": "The lattice lengths are the unstrained crystal's, and the bare levels the strained film's.", "bare_work_function_eV": 2.82}, "fit": "2 cells of LaTe(100) on 2 of YNiBi(100), with [010] along [001], in 41.3 Å² and 58 atoms; the film is strained by −0.6% and −0.6% in the plane and +0.4% along its normal", "values": {"electron_barrier_eV": 0.04, "hole_barrier_eV": 0.17, "work_of_separation_J_per_m2": 1.78, "shortest_distance_across_A": 2.68, "interface_dipole_eV": -0.66}, "standard_errors": {}, "definitions": {"electron_barrier_eV": "The substrate's conduction edge less the Fermi level.", "hole_barrier_eV": "The Fermi level less the substrate's valence edge.", "work_of_separation_J_per_m2": "The energy to part the interface into two relaxed slabs, with the film still strained.", "shortest_distance_across_A": "The shortest distance between an atom of the substrate and one of the film.", "interface_dipole_eV": "How far joining raises the film's levels against the substrate's, from where a common vacuum level puts them."}, "search": ["the learned potential PET-MAD, with D3's dispersion, relaxed 32 placings, and has a work of separation of 1.70 J/m² for this one", "YNiBi(100) is made neutral by a partly filled outer plane, and ends, before relaxing and in 2 cells of its face, in Ni, Y₂Bi₂ at 1.6 Å", "LaTe ends, before relaxing and in one cell of its face, in LaTe, LaTe at 3.2 Å"], "other_endings": [], "bonding": "shortest distance across 2.68 Å (Te–Ni, the film's atom first); contacts within 1.17 times their covalent radii and 0.7 Å of both atoms' shortest: Te–Ni 4.8 per nm² at 2.68–2.69 Å, La–Ni 4.8 per nm² at 2.93–2.94 Å, Te–Y 4.8 per nm² at 3.11 Å, La–Bi 4.8 per nm² at 3.32–3.33 Å", "structure": {"cell_A": [[4.545, 4.545, 0.0], [-4.545, 4.545, 0.0], [0.0, 0.0, 48.0]], "symbols": "Ni Y Bi Y Bi Ni Ni Y Bi Y Bi Ni Ni Y Bi Y Bi Ni Ni Y Bi Y Bi Ni Ni Y Bi Y Bi Ni Ni Y Bi Y Bi Ni Ni Y Bi Y Bi Ni La Te La Te La Te La Te La Te La Te La Te La Te", "substrate_atoms": 42, "positions_from_the_learned_potential_A": [[-2.27, 4.55, 7.25], [4.52, 4.55, 8.48], [2.27, 6.78, 8.33], [0.02, 4.55, 8.48], [2.27, 2.32, 8.33], [0.0, 6.82, 10.02], [0.0, 2.28, 10.02], [-2.27, 6.82, 11.6], [-0.0, 4.55, 11.64], [-2.27, 2.28, 11.61], [-0.0, 0.0, 11.64], [-2.27, 4.54, 13.23], [2.27, 4.54, 13.23], [0.0, 0.0, 14.84], [-2.27, 2.27, 14.84], [0.0, 4.54, 14.84], [2.27, 2.27, 14.84], [0.0, 6.82, 16.44], [0.0, 2.27, 16.44], [2.27, 2.27, 18.05], [0.0, 4.54, 18.05], [-2.27, 2.27, 18.05], [0.0, 0.0, 18.05], [-2.27, 4.54, 19.66], [2.27, 4.54, 19.66], [0.0, 0.0, 21.26], [-2.27, 2.27, 21.26], [0.0, 4.54, 21.26], [2.27, 2.27, 21.26], [0.0, 6.82, 22.87], [0.0, 2.27, 22.87], [2.26, 2.27, 24.46], [-0.0, 4.55, 24.48], [-2.27, 2.27, 24.46], [-0.0, 9.08, 24.48], [-2.27, 4.54, 26.08], [2.28, 4.54, 26.07], [-0.0, 9.01, 27.69], [-2.24, 2.27, 27.67], [-0.01, 4.61, 27.69], [2.23, 2.27, 27.67], [0.0, 2.26, 29.26], [0.04, 0.06, 40.33], [-2.24, 2.33, 40.75], [-2.24, 2.33, 37.41], [0.03, 0.06, 37.25], [-0.03, 0.07, 34.06], [-2.29, 2.34, 34.16], [2.12, 6.77, 30.97], [0.03, 0.13, 30.83], [0.04, 4.61, 40.33], [2.31, 2.33, 40.75], [2.3, 2.33, 37.41], [0.03, 4.61, 37.25], [0.06, 4.53, 34.08], [-2.22, 6.81, 34.16], [-2.13, 6.85, 30.97], [-0.04, 4.4, 30.82]], "relaxed_positions_A": [[-2.27, 4.55, 7.25], [4.52, 4.55, 8.48], [2.27, 6.78, 8.33], [0.02, 4.55, 8.48], [2.27, 2.32, 8.33], [0.0, 6.82, 10.02], [0.0, 2.28, 10.02], [-2.27, 6.82, 11.6], [-0.0, 4.55, 11.64], [-2.27, 2.28, 11.61], [-0.0, 0.0, 11.64], [-2.27, 4.54, 13.23], [2.27, 4.54, 13.23], [0.0, 0.0, 14.84], [-2.27, 2.27, 14.84], [0.0, 4.54, 14.84], [2.27, 2.27, 14.84], [0.0, 6.82, 16.44], [0.0, 2.27, 16.44], [2.27, 2.27, 18.05], [0.0, 4.54, 18.05], [-2.27, 2.27, 18.05], [0.0, 0.0, 18.05], [-2.27, 4.54, 19.66], [2.27, 4.54, 19.66], [0.0, 0.0, 21.26], [-2.27, 2.27, 21.26], [0.0, 4.54, 21.26], [2.27, 2.27, 21.26], [0.0, 6.82, 22.87], [0.0, 2.27, 22.87], [2.26, 2.27, 24.46], [-0.0, 4.55, 24.48], [-2.27, 2.27, 24.46], [-0.0, 9.08, 24.48], [-2.27, 4.54, 26.07], [2.27, 4.55, 26.07], [0.0, 9.0, 27.72], [-2.22, 2.27, 27.64], [-0.0, 4.64, 27.72], [2.22, 2.27, 27.64], [0.0, 2.27, 29.25], [0.02, 0.03, 40.39], [-2.26, 2.3, 40.81], [-2.26, 2.3, 37.47], [0.01, 0.03, 37.31], [0.02, 0.01, 34.09], [-2.26, 2.28, 34.2], [2.17, 6.83, 30.97], [-0.01, 0.11, 30.83], [0.02, 4.57, 40.39], [2.29, 2.3, 40.81], [2.28, 2.3, 37.47], [0.01, 4.57, 37.31], [-0.01, 4.57, 34.09], [-2.27, 6.84, 34.2], [-2.17, 6.81, 30.97], [0.01, 4.44, 30.83]], "largest_force_eV_per_A": 0.051}, "notes_on_the_results": {"warnings": ["YNiBi's bare levels, and so the dipole, are those of its partly filled plane, and may be far from a real surface's. So may the line-up, where the crystals hardly bond."]}, "run_times": ["structure search with the learned potential PET-MAD and D3 (58 atoms): 81 s on 16 vCPUs (AMD EPYC).", "r²SCAN+rVV10 potentials and edges of a bulk crystal in our DFT code (3 atoms): 10 s on 16 vCPUs (AMD EPYC).", "HSE06 band edges of a bulk crystal in our DFT code (3 atoms): 12 s on 16 vCPUs (AMD EPYC).", "r²SCAN+rVV10 relaxation of a slab in our DFT code, 3 runs (16 to 58 atoms): 69 to 444 s each on 16 vCPUs (Intel Xeon).", "r²SCAN+rVV10 single point of a slab in our DFT code, 3 runs (16 to 58 atoms): 25 to 232 s each on 16 vCPUs (Intel Xeon)."]}